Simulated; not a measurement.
{"formula": "Sc3Al5", "space_group": "Pnma", "property": "orbital make-up of the electronic states", "method": {"name": "r²SCAN, with Löwdin's projections of the states", "program": "our DFT code", "known_error": "In our tests on 61 crystals, our DFT code and VASP agreed within 0.05 eV on a centre and 1 point on a share nine times in ten, but another choice of orbitals often changes a share by 10 to 60% of itself, and typically moves a centre by 0.1 eV, or by 0.3 for an early metal's d and 0.7 for a metal's p."}, "notes": ["Our DFT code projects the states on free atoms' orbitals, made orthogonal by Löwdin's method, and our own script averages over energy, so counts and shares are approximate.", "A shell's centre is the mean energy of the middle 80% of its filled states, over all its element's atoms, and its marks are the means around their 10% and 90% points. Its count includes its share of the bonds, so a formally empty shell has one too.", "Energies are from the Fermi level, and states are counted down to −17 eV. A shell may have gaps between its marks, so its centre is a mean and needn't be a level. Weight in a distant band can pull a mark far out, and the centre too.", "Densities of states are of both spins, and are converged to about 5%, except beside narrow peaks and in dips. Those at the Fermi level are averaged over about 0.1 eV, so beside a steep edge they take in its tail.", "The rest of the states lies in shells that aren't named, such as most elements' outer s, or in no orbital, as between the atoms. Most metals' empty p shells aren't projected on, so their neighbours' counts and shares take in part of that weight.", "The d shell of Sc is wide enough to take in part of the neighbours' states, so its weight in the filled states and at the Fermi level can be too high."], "structure": {"cell": {"a": 10.962, "b": 9.379, "c": 5.815}, "sites": [["Sc", "4c", 0.0497, 0.25, 0.1482], ["Sc", "8d", 0.1408, 0.5097, 0.6149], ["Al", "4c", 0.0072, 0.25, 0.6257], ["Al", "4c", 0.2505, 0.25, 0.8537], ["Al", "4c", 0.2762, 0.25, 0.3873], ["Al", "8d", 0.0989, 0.5481, 0.1237]], "relaxed_in": "r²SCAN", "starting_structure": "a guess, made by putting other elements into another crystal's structure, and relaxing or resizing it with learned potentials"}, "values": {"filled_shells": {"Sc 3d": {"electrons_per_atom": 2.0, "centre_eV": -1.55, "lower_mark_eV": -4.5, "upper_mark_eV": -0.3}, "Al 3p": {"electrons_per_atom": 2.3, "centre_eV": -2.93, "lower_mark_eV": -6.7, "upper_mark_eV": -0.7}}, "states_at_the_fermi_level_per_eV_per_atom": 0.49, "mean_states_per_eV_per_atom_in_ranges_from_the_fermi_level": {"−1.5 to 0 eV": 0.59, "−0.3 to 0 eV": 0.47, "0 to 0.3 eV": 0.48, "0 to 1.5 eV": 0.52}, "shares_at_the_fermi_level_percent": {"Sc 3d": 58, "Al 3p": 32, "the rest": 9}, "states_at_the_fermi_level_per_eV_per_atom_of_its_element": {"Sc 3d": 0.77, "Al 3p": 0.26}}, "ground_state": {"method": "r²SCAN", "program": "our DFT code", "energy_above_hull_meV_per_atom": 50, "magnetic_order": "none"}, "notes_on_the_results": {"notes": ["Within 1.5 eV of the Fermi level the density of states, per eV and atom and averaged over about 0.1 eV, is highest (0.83) at the upper end of that range. Within 1.5 eV of the Fermi level it is lowest (0.40) at +0.95 eV."]}, "run_times": {"this_property": ["Our DFT code, r²SCAN single point with density of states (32 atoms, 96 k-points, 504-point k-mesh for the density of states): 1.7 min on 16 vCPUs (Intel Xeon)."]}}